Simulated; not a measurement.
{"series": "Adsorption of compounds of Zr on Si(100)-(2×1), with one NH₂ and one H on each dimer, and every NH₂ on the same side of the row", "what_changes": "the ligands", "about": "These values are gathered from the members' own records, and the series may have further members that aren't given here. A pair of members is compared in the methods that have both. The methods disagree on it if two put it in opposite orders, each by more than any stated margin, and it's otherwise too close to tell if one is within that margin. Signs are counted likewise. A percentage is null where the mean size is within the margin. Agreement between methods doesn't show that they're right.", "quantities": [{"quantity": "adsorption energy, in eV", "methods_and_checks": ["Plane-wave PAW DFT, with one adsorbate in a periodic slab's cell. A learned potential proposed the poses, r²SCAN+rVV10 relaxed the best, and the other functionals took its lowest structure, which they relaxed again on metals and left as it was elsewhere, so another form may be lower in them. Each value is for the lowest structure found in which the adsorbate stays whole, counted from the clean slab and the free adsorbate, and is negative for binding. A member that reacted in every start, or in effect in its lowest structure, is missing. Reactions weren't searched for and no barrier was calculated, so a member with no remark on a lower product may be only metastable too. Members can also differ in their cell, as each one's coverage shows, and unlike surfaces in their slab's thickness and in how fully they're ended."], "members": [{"member": "ZrCl4", "note": "0.8 per nm²; Zr bonded to the surface's N at 2.44 Å; its class is unchecked against measurements", "r²SCAN+rVV10": -1.79, "rev-vdW-DF2": -1.58, "RPBE-D3": -1.54, "HSE06-D3": -1.98, "ωB97M-V": -2.03}, {"member": "Zr(NMe2)4", "note": "0.8 per nm²; Zr bonded to the surface's N at 2.59 Å, hydrogen-bonded; its class is unchecked against measurements", "r²SCAN+rVV10": -0.96, "rev-vdW-DF2": -0.86, "RPBE-D3": -0.92, "HSE06-D3": -1.03, "ωB97M-V": -1.03}, {"member": "ZrCp(NMe2)3", "note": "0.8 per nm²; hydrogen-bonded; its class is unchecked against measurements", "r²SCAN+rVV10": -0.77, "rev-vdW-DF2": -0.66, "RPBE-D3": -0.73, "HSE06-D3": -0.82, "ωB97M-V": -0.87}, {"member": "Zr(NEtMe)4", "note": "0.4 per nm²; Zr bonded to the surface's N at 2.61 Å, hydrogen-bonded; its class is unchecked against measurements. ", "r²SCAN+rVV10": -0.95, "rev-vdW-DF2": -0.81, "RPBE-D3": -0.87, "HSE06-D3": -0.99, "ωB97M-V": -1.06}], "agreement": {"margin": 0.05, "all methods": {"on_each_member's_sign": {"agree": 4, "disagree": 0}, "on_each_pair's_order": {"agree": 5, "disagree": 0, "too_close_to_tell": 1}}, "rev-vdW-DF2 against r²SCAN+rVV10": {"on_each_member's_sign": {"agree": 4, "disagree": 0}, "on_each_pair's_order": {"agree": 5, "disagree": 0, "too_close_to_tell": 1}, "mean_difference": 0.14, "mean_absolute_difference_as_percent_of_the_mean_size": 12.5, "mean_absolute_difference_in_changes_between_members_as_percent_of_their_mean_size": 11.7}, "RPBE-D3 against r²SCAN+rVV10": {"on_each_member's_sign": {"agree": 4, "disagree": 0}, "on_each_pair's_order": {"agree": 5, "disagree": 0, "too_close_to_tell": 1}, "mean_difference": 0.102, "mean_absolute_difference_as_percent_of_the_mean_size": 9.2, "mean_absolute_difference_in_changes_between_members_as_percent_of_their_mean_size": 21.8}, "HSE06-D3 against r²SCAN+rVV10": {"on_each_member's_sign": {"agree": 4, "disagree": 0}, "on_each_pair's_order": {"agree": 5, "disagree": 0, "too_close_to_tell": 1}, "mean_difference": -0.0875, "mean_absolute_difference_as_percent_of_the_mean_size": 7.8, "mean_absolute_difference_in_changes_between_members_as_percent_of_their_mean_size": 15.3}, "ωB97M-V against r²SCAN+rVV10": {"on_each_member's_sign": {"agree": 4, "disagree": 0}, "on_each_pair's_order": {"agree": 5, "disagree": 0, "too_close_to_tell": 1}, "mean_difference": -0.13, "mean_absolute_difference_as_percent_of_the_mean_size": 11.6, "mean_absolute_difference_in_changes_between_members_as_percent_of_their_mean_size": 16.9}}}]}